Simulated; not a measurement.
{"material": "Pm-3m LaB₆(111) on Pnma BaCO₃(100)", "family": "metals on semiconductors and insulators", "design": {"substrate": "BaCO3", "film": "LaB6", "fit": 1}, "method": "One abrupt interface between two stoichiometric slabs in vacuum, at 0 K, with the film strained to the substrate. Indices are on the axes of each space group's standard setting. Each crystal was relaxed beforehand in r²SCAN+rVV10 in VASP. The learned potential PET-MAD ranked its faces and endings, and with D3 chose the arrangement, and but for magnetic metals and some other magnets set the film's thinning and inner displacements and each slab's far face, which DFT holds as they are. r²SCAN+rVV10 in our DFT code (PAW, 480 eV, dipole correction) relaxed up to 6 Å on each side of the interface, and the same atoms of each slab alone, for up to three pairs of endings. The values are those of the pair with the highest work of separation less the cost of its two cuts, which is the potential's less what the bare slabs gain in DFT. Band edges are those of the unstrained bulk crystals in HSE06, plus any spin–orbit shift from r²SCAN in VASP, lined up by the atoms' potentials in each slab's middle, and followed to the interface along any field there.", "check_against_measurements": {"summary": "The barriers were compared with published measurements on 249 pairs, whatever face was measured and with a pair's two barriers related by its measured gap, and were 0.45 eV off for electrons and 0.53 for holes (root mean square), with the largest misses on wide gaps. Their differences between two substrates under one metal beat predicting none, though for electrons only narrowly without the gaps of over 5 eV, but those between two metals on one substrate didn't: they were 0.44 eV off against 0.38, though 70% of those measured at 0.2 eV or more had the right sign. The works were compared with those of 62 pairs, mostly from liquid drops on ceramics or glass and then raised by 28% (the median by which the solid metals' calculated surface energies exceed their liquids' measured surface tensions), and were 0.76 J/m² too high on average, most of all on nitrides, SiC and diamond, and their differences were worse than predicting none (1.04 against 0.54 J/m²). The dipole is unchecked. Where two metals' barriers were calculated to differ by 0.65 eV or more, the measured difference was typically a third of that, so a ranking of metals is the calculation's, and may not hold in real contacts. The 25 electron barriers that were calculated at 0.6 eV or less, with 1.5 eV or more for holes, were 0.5 eV too low on average. About a fifth of the library was added after this comparison: most of its magnets, ordered alloys and semimetals, every crystal of over 24 atoms, and those with Pr, Nd or a noble gas. Eleven electron barriers with those metals, seven of them Cr's, were then 0.77 eV off, or 0.43 without Cr on BN, which was 2.2 eV too low. Three more were stopped unfinished.", "properties": {"electron barrier": {"bar": "missed, with an error in a change of substrate of 0.63 eV, against a bar of 0.40 and 1.31 for predicting no change", "least_change_taken_as_resolved": "0.65 eV"}, "hole barrier": {"bar": "missed, with an error in a change of substrate of 0.80 eV, against a bar of 0.40 and 1.71 for predicting no change", "least_change_taken_as_resolved": "0.8 eV"}}, "failed": {"a barrier's change between two metals on one substrate": "an error of 0.44 eV, against a bar of 0.40 and 0.38 for predicting no change", "work of separation": "an error in a change of 1.04 J/m², against a bar of 0.45 and 0.54 for predicting no change"}}, "known_limit": "Against measurements of liquid metals on crystals with a gap, this method's works of separation did worse than predicting no change. They are those of ideal, clean faces, and can be many times the measured ones, above all on diamond, SiC and nitrides.", "warnings": ["Nothing tests how far the two crystals would react in time, or whether this interface could be grown. Other faces, endings or oxygen contents can give very different values."], "substrate": {"formula": "BaCO3", "space_group": "Pnma", "lattice_lengths_A": [6.271, 5.323, 8.919], "face": "(100)", "cells_in_the_ending": 1, "outer_planes_before_relaxing": "CO₃, Ba₂ at 1.0 Å, CO₃ at 2.1 Å", "on_the_relaxed_bare_face": "each element's outermost atom lies at a depth of 0.0 Å for C, 0.0 Å for O and 0.9 Å for Ba", "hse06_gap_eV": 6.26, "r2scan_rvv10_gap_without_spin_orbit_coupling_eV": 4.91, "spin_orbit_coupling_included": true, "bare_ionisation_energy_eV": 6.85, "bare_electron_affinity_eV": 0.58}, "film": {"formula": "LaB6", "space_group": "Pm-3m", "lattice_lengths_A": [4.148, 4.148, 4.148], "face": "(111)", "cells_in_the_ending": 1, "outer_planes_before_relaxing": "B₃, La at 0.5 Å, B₃ at 1.0 Å, B₃ at 2.4 Å", "on_the_relaxed_bare_face": "each element's outermost atom lies at a depth of 0.0 Å for B and 0.4 Å for La", "note": "The lattice lengths are the unstrained crystal's, and the bare levels the strained film's.", "bare_work_function_eV": 3.74}, "fit": "3 cells of LaB₆(111) on 2 of BaCO₃(100), with [11-2] along [011], in 94.9 Å² and 225 atoms; the film is strained by +4.8% and +1.4% in the plane and −2.0% along its normal", "values": {"electron_barrier_eV": 2.63, "hole_barrier_eV": 3.63, "work_of_separation_J_per_m2": 0.58, "shortest_distance_across_A": 2.41, "interface_dipole_eV": 0.53}, "standard_errors": {}, "definitions": {"electron_barrier_eV": "The substrate's conduction edge less the Fermi level.", "hole_barrier_eV": "The Fermi level less the substrate's valence edge.", "work_of_separation_J_per_m2": "The energy to part the interface into two relaxed slabs, with the film still strained.", "shortest_distance_across_A": "The shortest distance between an atom of the substrate and one of the film.", "interface_dipole_eV": "How far joining raises the film's levels against the substrate's, from where a common vacuum level puts them."}, "search": ["the learned potential PET-MAD, with D3's dispersion, relaxed 32 placings, and has a work of separation of 0.64 J/m² for this one", "BaCO₃ ends, before relaxing and in one cell of its face, in CO₃, Ba₂ at 1.0 Å, CO₃ at 2.1 Å", "LaB₆ ends, before relaxing and in one cell of its face, in B₃, La at 0.5 Å, B₃ at 1.0 Å, B₃ at 2.4 Å"], "other_endings": [], "bonding": "shortest distance across 2.41 Å (La–O, the film's atom first); contacts within 1.17 times their covalent radii and 0.7 Å of both atoms' shortest: La–O 2.1 per nm² at 2.41–2.42 Å, B–Ba 2.1 per nm² at 3.38–3.41 Å, La–Ba 1.1 per nm² at 4.20 Å", "structure": {"cell_A": [[5.323, 8.919, 0.0], [-5.323, 8.919, 0.0], [0.0, 0.0, 43.2]], "symbols": "O O C O Ba Ba O C O O O O C O Ba Ba O C O O C O O O Ba Ba O C O O O O C O Ba Ba O C O O O O C O Ba Ba O C O O C O O O Ba Ba O C O O O O C O Ba Ba O C O O O O C O Ba Ba O C O O C O O O Ba Ba O C O O O O C O Ba Ba O C O O O O C O Ba Ba O C O O C O O O Ba Ba O C O O B B B La B B B B B B La B B B B B B La B B B B B B La B B B B B B La B B B B B B La B B B B B B La B B B B B B La B B B B B B La B B B B B B La B B B B B B La B B B B B B La B B B B B B La B B B B B B La B B B B B B La B B B", "substrate_atoms": 120, "positions_from_the_learned_potential_A": [[0.22, 1.58, 6.59], [-2.88, 10.5, 6.62], [1.33, 2.24, 6.58], [1.34, 3.52, 6.59], [1.33, 8.27, 7.54], [-1.33, 12.5, 7.44], [3.99, 8.02, 8.43], [3.99, 6.72, 8.44], [-0.22, 15.01, 8.42], [2.87, 6.09, 8.41], [0.22, 2.82, 9.63], [-2.87, 11.74, 9.64], [-3.99, 11.1, 9.63], [-3.99, 9.81, 9.67], [1.33, 5.2, 10.55], [-1.33, 9.66, 10.66], [-1.33, 14.26, 11.61], [-1.33, 15.55, 11.66], [-0.21, 16.2, 11.66], [2.87, 7.28, 11.66], [1.33, 2.28, 12.71], [0.21, 1.63, 12.71], [-2.87, 10.55, 12.71], [1.33, 3.58, 12.76], [1.33, 8.17, 13.73], [-1.33, 12.63, 13.78], [3.99, 8.04, 14.74], [3.99, 6.74, 14.79], [-0.21, 15.01, 14.79], [2.87, 6.09, 14.79], [0.21, 2.82, 15.85], [-2.87, 11.74, 15.85], [-3.99, 11.1, 15.85], [-3.99, 9.8, 15.9], [1.33, 5.21, 16.86], [-1.33, 9.67, 16.91], [-1.33, 14.26, 17.88], [-1.33, 15.55, 17.93], [-0.21, 16.2, 17.93], [2.87, 7.28, 17.93], [0.21, 1.63, 18.98], [-2.87, 10.55, 18.98], [1.33, 2.28, 18.98], [1.33, 3.57, 19.06], [1.33, 8.18, 19.96], [-1.32, 12.65, 20.01], [4.0, 8.08, 21.03], [4.02, 6.79, 21.07], [-0.18, 15.08, 21.17], [2.92, 6.12, 20.94], [1.27, 2.17, 22.18], [0.17, 2.84, 22.22], [-2.92, 11.69, 22.12], [-4.09, 9.79, 22.26], [1.47, 5.25, 23.01], [-1.44, 9.54, 22.98], [-1.27, 14.4, 23.98], [3.94, 6.74, 24.09], [-0.36, 16.36, 24.57], [2.9, 7.37, 23.73], [0.22, 10.5, 6.59], [2.45, 10.5, 6.62], [1.33, 11.16, 6.58], [1.34, 12.44, 6.59], [-4.0, 8.27, 7.54], [-1.33, 3.58, 7.44], [-1.33, 8.02, 8.43], [-1.33, 6.72, 8.44], [-0.22, 6.09, 8.42], [-2.45, 6.09, 8.41], [0.22, 11.74, 9.63], [2.45, 11.74, 9.64], [1.33, 11.1, 9.63], [1.33, 9.81, 9.67], [1.33, 14.12, 10.55], [3.99, 9.66, 10.66], [-1.33, 5.34, 11.61], [-1.33, 6.64, 11.66], [-0.21, 7.28, 11.66], [-2.45, 7.28, 11.66], [1.33, 11.2, 12.71], [0.21, 10.55, 12.71], [2.45, 10.55, 12.71], [1.33, 12.49, 12.76], [-3.99, 8.17, 13.73], [-1.33, 3.71, 13.78], [-1.33, 8.04, 14.74], [-1.33, 6.74, 14.79], [-0.21, 6.09, 14.79], [-2.45, 6.09, 14.79], [0.21, 11.74, 15.85], [2.45, 11.74, 15.85], [1.33, 11.1, 15.85], [1.33, 9.8, 15.9], [1.33, 14.13, 16.86], [3.99, 9.67, 16.91], [-1.33, 5.34, 17.88], [-1.33, 6.64, 17.93], [-0.21, 7.28, 17.93], [-2.45, 7.28, 17.93], [0.21, 10.55, 18.98], [2.45, 10.55, 18.98], [1.33, 11.2, 18.98], [1.33, 12.49, 19.07], [-4.01, 8.17, 19.94], [-1.35, 3.7, 20.01], [-1.35, 7.98, 20.92], [-1.34, 6.69, 21.03], [-0.22, 6.06, 20.99], [-2.45, 6.05, 21.12], [1.26, 11.15, 22.26], [0.13, 11.77, 22.27], [2.37, 11.81, 22.33], [1.29, 9.86, 22.22], [1.32, 14.18, 23.28], [3.91, 9.73, 23.19], [-0.87, 5.46, 24.61], [-1.09, 6.68, 24.13], [-0.1, 7.34, 23.7], [-2.28, 7.12, 24.07], [-4.48, 7.89, 36.62], [-0.57, 5.74, 36.61], [-0.57, 10.06, 36.61], [1.53, 7.9, 36.23], [-2.93, 7.9, 35.96], [-1.4, 7.02, 35.95], [-1.4, 8.78, 35.95], [-0.91, 7.9, 34.46], [-2.44, 8.78, 34.48], [-2.44, 7.02, 34.48], [-0.2, 10.86, 33.9], [0.56, 7.9, 33.53], [2.12, 7.01, 33.53], [2.12, 8.79, 33.53], [2.62, 7.91, 32.08], [1.07, 8.76, 32.08], [1.09, 7.02, 32.08], [-1.96, 7.9, 31.63], [4.08, 7.9, 31.13], [0.32, 9.98, 31.13], [0.33, 5.81, 31.13], [-4.49, 7.89, 29.7], [-0.73, 5.82, 29.7], [-0.73, 9.98, 29.71], [1.64, 7.87, 29.34], [-3.04, 7.9, 28.78], [-1.49, 7.03, 28.77], [-1.5, 8.78, 28.76], [-1.02, 7.91, 27.29], [-2.54, 8.77, 27.28], [-2.54, 7.01, 27.32], [-0.1, 10.9, 27.09], [0.52, 7.92, 26.64], [1.92, 7.09, 26.66], [1.94, 8.71, 26.64], [0.85, 10.87, 36.62], [4.76, 8.71, 36.61], [-0.57, 4.11, 36.61], [-3.79, 10.87, 36.23], [2.39, 10.87, 35.96], [3.93, 9.99, 35.95], [-1.4, 2.83, 35.95], [-0.91, 1.95, 34.46], [2.88, 11.75, 34.48], [2.88, 9.99, 34.48], [-0.2, 4.91, 33.9], [0.56, 1.95, 33.53], [-3.2, 9.98, 33.53], [-3.21, 11.76, 33.53], [-2.71, 10.88, 32.08], [1.07, 2.82, 32.08], [-4.23, 9.99, 32.08], [3.36, 10.87, 31.63], [-1.24, 10.88, 31.14], [0.32, 4.03, 31.12], [-5.0, 8.78, 31.13], [0.85, 10.87, 29.71], [4.6, 8.78, 29.69], [-0.73, 4.04, 29.69], [-3.73, 10.87, 29.29], [2.32, 10.86, 28.77], [3.86, 9.98, 28.73], [-1.47, 2.82, 28.74], [-0.99, 1.94, 27.24], [2.8, 11.72, 27.27], [2.8, 9.98, 27.28], [-0.36, 4.93, 26.85], [0.55, 1.95, 26.56], [-3.35, 10.05, 26.58], [-3.35, 11.68, 26.57], [0.85, 4.92, 36.62], [-0.57, 11.68, 36.61], [-0.57, 16.0, 36.61], [1.53, 13.84, 36.23], [2.39, 4.92, 35.96], [-1.4, 12.97, 35.95], [-1.4, 14.72, 35.95], [-0.91, 13.84, 34.46], [2.88, 5.8, 34.48], [-2.44, 12.97, 34.48], [-0.2, 16.8, 33.9], [0.56, 13.84, 33.53], [2.12, 12.96, 33.53], [-3.21, 5.81, 33.53], [-2.71, 4.93, 32.08], [1.07, 14.71, 32.08], [1.09, 12.96, 32.08], [-1.96, 13.84, 31.63], [-1.24, 4.93, 31.13], [0.31, 15.92, 31.13], [0.33, 11.76, 31.13], [0.83, 4.92, 29.68], [-0.73, 11.77, 29.71], [-0.73, 15.92, 29.7], [1.63, 13.84, 29.35], [2.28, 4.91, 28.75], [-1.5, 12.96, 28.75], [-1.5, 14.72, 28.75], [-1.01, 13.84, 27.28], [2.77, 5.8, 27.28], [-2.54, 12.96, 27.27], [-0.06, 16.75, 26.88], [0.54, 13.81, 26.66], [1.95, 13.0, 26.64], [-3.36, 5.71, 26.68]], "relaxed_positions_A": [[0.22, 1.58, 6.59], [-2.88, 10.5, 6.62], [1.33, 2.24, 6.58], [1.34, 3.52, 6.59], [1.33, 8.27, 7.54], [-1.33, 12.5, 7.44], [3.99, 8.02, 8.43], [3.99, 6.72, 8.44], [-0.22, 15.01, 8.42], [2.87, 6.09, 8.41], [0.22, 2.82, 9.63], [-2.87, 11.74, 9.64], [-3.99, 11.1, 9.63], [-3.99, 9.81, 9.67], [1.33, 5.2, 10.55], [-1.33, 9.66, 10.66], [-1.33, 14.26, 11.61], [-1.33, 15.55, 11.66], [-0.21, 16.2, 11.66], [2.87, 7.28, 11.66], [1.33, 2.28, 12.71], [0.21, 1.63, 12.71], [-2.87, 10.55, 12.71], [1.33, 3.58, 12.76], [1.33, 8.17, 13.73], [-1.33, 12.63, 13.78], [3.99, 8.04, 14.74], [3.99, 6.74, 14.79], [-0.21, 15.01, 14.79], [2.87, 6.09, 14.79], [0.21, 2.82, 15.85], [-2.87, 11.74, 15.85], [-3.99, 11.1, 15.85], [-3.99, 9.8, 15.9], [1.33, 5.21, 16.86], [-1.33, 9.67, 16.91], [-1.33, 14.26, 17.88], [-1.33, 15.55, 17.93], [-0.21, 16.2, 17.93], [2.87, 7.28, 17.93], [0.21, 1.63, 18.98], [-2.87, 10.55, 18.98], [1.33, 2.28, 18.98], [1.33, 3.57, 19.04], [1.33, 8.18, 20.02], [-1.31, 12.64, 20.06], [4.0, 8.08, 20.98], [4.01, 6.79, 21.0], [-0.19, 15.08, 21.09], [2.92, 6.12, 20.88], [1.29, 2.11, 22.14], [0.19, 2.79, 22.14], [-2.9, 11.64, 22.07], [-4.07, 9.74, 22.25], [1.46, 5.19, 23.01], [-1.42, 9.54, 23.13], [-1.27, 14.35, 23.85], [3.95, 6.69, 23.95], [-0.35, 16.32, 24.41], [2.91, 7.32, 23.57], [0.22, 10.5, 6.59], [2.45, 10.5, 6.62], [1.33, 11.16, 6.58], [1.34, 12.44, 6.59], [-4.0, 8.27, 7.54], [-1.33, 3.58, 7.44], [-1.33, 8.02, 8.43], [-1.33, 6.72, 8.44], [-0.22, 6.09, 8.42], [-2.45, 6.09, 8.41], [0.22, 11.74, 9.63], [2.45, 11.74, 9.64], [1.33, 11.1, 9.63], [1.33, 9.81, 9.67], [1.33, 14.12, 10.55], [3.99, 9.66, 10.66], [-1.33, 5.34, 11.61], [-1.33, 6.64, 11.66], [-0.21, 7.28, 11.66], [-2.45, 7.28, 11.66], [1.33, 11.2, 12.71], [0.21, 10.55, 12.71], [2.45, 10.55, 12.71], [1.33, 12.49, 12.76], [-3.99, 8.17, 13.73], [-1.33, 3.71, 13.78], [-1.33, 8.04, 14.74], [-1.33, 6.74, 14.79], [-0.21, 6.09, 14.79], [-2.45, 6.09, 14.79], [0.21, 11.74, 15.85], [2.45, 11.74, 15.85], [1.33, 11.1, 15.85], [1.33, 9.8, 15.9], [1.33, 14.13, 16.86], [3.99, 9.67, 16.91], [-1.33, 5.34, 17.88], [-1.33, 6.64, 17.93], [-0.21, 7.28, 17.93], [-2.45, 7.28, 17.93], [0.21, 10.55, 18.98], [2.45, 10.55, 18.98], [1.33, 11.2, 18.98], [1.33, 12.49, 19.05], [-4.0, 8.17, 19.98], [-1.34, 3.7, 20.05], [-1.34, 8.01, 20.95], [-1.33, 6.72, 21.0], [-0.22, 6.07, 20.94], [-2.45, 6.07, 21.07], [1.28, 11.14, 22.23], [0.15, 11.76, 22.29], [2.39, 11.8, 22.24], [1.3, 9.85, 22.24], [1.33, 14.19, 23.23], [3.92, 9.72, 23.26], [-0.91, 5.4, 24.44], [-1.1, 6.63, 24.0], [-0.1, 7.29, 23.59], [-2.28, 7.12, 23.97], [-4.51, 7.86, 36.48], [-0.6, 5.7, 36.46], [-0.6, 10.02, 36.47], [1.5, 7.86, 36.08], [-2.96, 7.86, 35.81], [-1.43, 6.98, 35.8], [-1.43, 8.74, 35.8], [-0.94, 7.86, 34.31], [-2.47, 8.74, 34.33], [-2.47, 6.98, 34.33], [-0.23, 10.82, 33.75], [0.52, 7.86, 33.38], [2.09, 6.97, 33.38], [2.09, 8.75, 33.38], [2.59, 7.87, 31.93], [1.04, 8.72, 31.93], [1.06, 6.98, 31.93], [-1.99, 7.86, 31.48], [4.04, 7.86, 31.01], [0.29, 9.93, 31.0], [0.3, 5.78, 31.0], [-4.52, 7.85, 29.57], [-0.77, 5.78, 29.57], [-0.77, 9.94, 29.57], [1.58, 7.85, 29.19], [-3.08, 7.87, 28.65], [-1.52, 6.98, 28.63], [-1.53, 8.76, 28.62], [-1.04, 7.87, 27.16], [-2.58, 8.74, 27.16], [-2.58, 6.97, 27.2], [-0.2, 10.85, 26.93], [0.5, 7.88, 26.48], [1.91, 7.05, 26.48], [1.91, 8.69, 26.47], [0.82, 10.83, 36.48], [4.72, 8.67, 36.46], [-0.6, 4.07, 36.47], [-3.82, 10.83, 36.08], [2.36, 10.83, 35.81], [3.89, 9.96, 35.8], [-1.43, 2.79, 35.8], [-0.94, 1.91, 34.31], [2.85, 11.71, 34.33], [2.85, 9.95, 34.33], [-0.23, 4.87, 33.75], [0.52, 1.91, 33.38], [-3.23, 9.94, 33.38], [-3.24, 11.72, 33.38], [-2.74, 10.84, 31.93], [1.04, 2.78, 31.93], [-4.26, 9.95, 31.93], [3.33, 10.83, 31.48], [-1.28, 10.84, 31.02], [0.29, 3.99, 31.0], [-5.03, 8.75, 31.0], [0.82, 10.83, 29.57], [4.57, 8.75, 29.56], [-0.77, 4.0, 29.56], [-3.8, 10.84, 29.16], [2.26, 10.82, 28.63], [3.83, 9.93, 28.6], [-1.5, 2.8, 28.61], [-1.0, 1.9, 27.14], [2.76, 11.7, 27.16], [2.76, 9.94, 27.16], [-0.39, 4.92, 26.76], [0.52, 1.91, 26.4], [-3.37, 10.01, 26.4], [-3.37, 11.66, 26.39], [0.82, 4.88, 36.48], [-0.6, 11.65, 36.46], [-0.6, 15.97, 36.47], [1.5, 13.8, 36.08], [2.36, 4.89, 35.81], [-1.43, 12.93, 35.8], [-1.43, 14.68, 35.8], [-0.94, 13.8, 34.31], [2.85, 5.77, 34.33], [-2.47, 12.93, 34.33], [-0.23, 16.76, 33.75], [0.52, 13.8, 33.38], [2.09, 12.92, 33.38], [-3.24, 5.78, 33.38], [-2.74, 4.9, 31.93], [1.04, 14.67, 31.93], [1.06, 12.93, 31.93], [-1.99, 13.8, 31.48], [-1.28, 4.89, 31.01], [0.28, 15.88, 31.0], [0.3, 11.72, 31.0], [0.79, 4.88, 29.55], [-0.77, 11.73, 29.57], [-0.77, 15.88, 29.57], [1.56, 13.8, 29.22], [2.23, 4.88, 28.62], [-1.53, 12.91, 28.62], [-1.53, 14.69, 28.62], [-1.04, 13.8, 27.17], [2.74, 5.77, 27.16], [-2.58, 12.92, 27.15], [-0.16, 16.71, 26.78], [0.51, 13.77, 26.52], [1.92, 12.96, 26.49], [-3.39, 5.68, 26.54]], "largest_force_eV_per_A": 0.237}, "run_times": ["structure search with the learned potential PET-MAD and D3 (225 atoms): 693 s on 16 vCPUs (AMD EPYC).", "r²SCAN+rVV10 potentials and edges of a bulk crystal in our DFT code (20 atoms): 6 s on 16 vCPUs (AMD EPYC).", "HSE06 band edges of a bulk crystal in our DFT code (20 atoms): 8 s on 16 vCPUs (AMD EPYC).", "r²SCAN+rVV10 relaxation of a slab in our DFT code, 3 runs (105 to 225 atoms): 102 to 627 s each on 16 vCPUs (AMD EPYC, Intel Xeon).", "r²SCAN+rVV10 single point of a slab in our DFT code, 3 runs (105 to 225 atoms): 55 to 417 s each on 16 vCPUs (AMD EPYC, Intel Xeon)."]}